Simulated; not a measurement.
{"formula": "Ba3P3N7", "space_group": "P2/c", "property": "elastic stiffness", "method": {"name": "r²SCAN, from the stresses under strains of about 1% with the atoms relaxed, at 0 K", "program": "dft", "known_error": "In our tests of r²SCAN on semiconductors and insulators without moments, the bulk modulus was typically 6% from the measured one (167 crystals), and the shear modulus 4%, mostly too high (57)."}, "notes": ["The constants are the independent ones, in Voigt's notation, with x along a and y in the plane of a and b.", "The first three moduli are a polycrystal's, as Hill's means of Reuss's and Voigt's bounds, and they give the sound speeds and the Debye temperature. The hydrostatic bulk modulus is a single crystal's, in the limit of zero pressure. The minimum conductivity is Cahill's estimate of what vibrations alone would carry in the same solid fully disordered, at high temperature, and isn't the crystal's.", "An elastically stable crystal can still have unstable vibrations.", "The remaining notes are on the crystal's structure and ground state.", "The gap in r²SCAN is typically 20 to 30% too narrow, by our tests."], "values": {"bulk_modulus_GPa": 95.9, "shear_modulus_GPa": 45.5, "young_modulus_GPa": 118, "poisson_ratio": 0.3, "elastically_stable": true, "elastic_constants_GPa": {"C11": 208, "C12": 55.7, "C13": 61.3, "C22": 144, "C23": 53.5, "C33": 185, "C44": 23.1, "C55": 75.4, "C66": 37.3, "C15": -14.3, "C25": 9.1, "C35": -25.4, "C46": -8.9}, "density_g_per_cm3": 5.11, "hydrostatic_bulk_modulus_GPa": 94.3, "bulk_modulus_bounds_GPa": [94.3, 97.6], "shear_modulus_bounds_GPa": [39.5, 51.6], "universal_anisotropy_index": 1.6, "bulk_over_shear_modulus": 2.11, "young_moduli_along_x_y_z_GPa": [175, 117, 148], "linear_compressibilities_along_x_y_z_per_TPa": [2.67, 4.59, 3.35], "longitudinal_sound_speed_km_per_s": 5.54, "transverse_sound_speed_km_per_s": 2.99, "mean_sound_speed_km_per_s": 3.33, "debye_temperature_K": 402, "minimum_lattice_thermal_conductivity_W_per_m_K": 1.0}, "structure": {"cell": {"a": 7.162, "b": 7.83, "c": 7.214, "beta": 104.29}, "sites": [["Ba", "2e", 0, 0.0386, 0.25], ["Ba", "4g", 0.2387, 0.394, 0.9589], ["P", "2f", 0.5, 0.1202, 0.25], ["P", "4g", 0.3332, 0.2017, 0.577], ["N", "2f", 0.5, 0.7082, 0.25], ["N", "4g", 0.1244, 0.2772, 0.5696], ["N", "4g", 0.3342, 0.0075, 0.1059], ["N", "4g", 0.3899, 0.2509, 0.3693]], "relaxed_in": "r²SCAN", "starting_structure": "a guess, made by putting other elements into another crystal's structure, and relaxing or resizing it with learned potentials"}, "ground_state": {"method": "r²SCAN", "program": "dft", "energy_above_hull_meV_per_atom": 0, "magnetic_order": "none"}, "run_times": {"this_property": ["r²SCAN relaxation in a fixed cell for the elastic constants, 9 runs (26 atoms, 48 k-points): from 15 s (4 steps) to 37 s (7 steps) on 16 vCPUs (AMD EPYC), summing to 4.1 min."]}}